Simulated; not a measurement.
{"series": "Pairs of an interstitial N with a defect on a site of Si in silicon, at the charge +2", "what_changes": "the partner", "about": "These values are gathered from the members' own records, and the series may have further members that aren't given here. A pair of members is compared in the methods that have both. The methods disagree on it if two put it in opposite orders, each by more than any stated margin, and it's otherwise too close to tell if one is within that margin. Signs are counted likewise. A percentage is null where the mean size is within the margin. Agreement between methods doesn't show that they're right.", "quantities": [{"quantity": "the relaxation volume with the Fermi level tied to the conduction band's edge, in Å³", "methods_and_checks": ["Plane-wave PAW DFT, from supercells' stresses, with each method on its own lattice. Against measurements, and as a share of their mean size, HSE06 missed the volumes of 12 dopants in Si, Ge, GaAs and diamond by 20% on average, the pressure shifts of 16 levels in Si, Ge, GaAs and InP by 19%, and the traceless dipoles of 6 defects in Si and diamond by 26%, with every clear sign right. Most of those levels' shifts are largely the band's own. No other host was checked, and so no oxide or nitride."], "members": [{"member": "As on a site of Si", "note": "In the search this pair lay above its separated parts at every Fermi level, so it isn't bound, and would last only while they can't move.", "HSE06": 2.5, "DD-r²SCAN": 2.8, "r²SCAN": 2.9}, {"member": "Bi on a site of Si", "HSE06": 16.6, "DD-r²SCAN": 17.1, "r²SCAN": 17.3}, {"member": "Sb on a site of Si", "HSE06": 12.9, "DD-r²SCAN": 13.3, "r²SCAN": 13.4}], "agreement": {"margin": 0.7, "all methods": {"on_each_member's_sign": {"agree": 3, "disagree": 0}, "on_each_pair's_order": {"agree": 3, "disagree": 0}}, "DD-r²SCAN against HSE06": {"on_each_member's_sign": {"agree": 3, "disagree": 0}, "on_each_pair's_order": {"agree": 3, "disagree": 0}, "mean_difference": 0.4, "mean_absolute_difference_as_percent_of_the_mean_size": 3.8, "mean_absolute_difference_in_changes_between_members_as_percent_of_their_mean_size": 1.4}, "r²SCAN against HSE06": {"on_each_member's_sign": {"agree": 3, "disagree": 0}, "on_each_pair's_order": {"agree": 3, "disagree": 0}, "mean_difference": 0.533, "mean_absolute_difference_as_percent_of_the_mean_size": 5.0, "mean_absolute_difference_in_changes_between_members_as_percent_of_their_mean_size": 2.1}}}]}